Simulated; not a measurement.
{"material": "P4/nmm ZrSiS(001) on F-43m AlP(100)", "family": "metals on semiconductors and insulators", "design": {"substrate": "AlP", "film": "ZrSiS", "fit": 1}, "method": "One abrupt interface between two stoichiometric slabs in vacuum, at 0 K, with the film strained to the substrate. Indices are on the axes of each space group's standard setting. Each crystal was relaxed beforehand in r²SCAN+rVV10 in VASP. The learned potential PET-MAD ranked its faces and endings, and with D3 chose the arrangement, and but for magnetic metals and some other magnets set the film's thinning and inner displacements and each slab's far face, which DFT holds as they are. r²SCAN+rVV10 in our DFT code (PAW, 480 eV, dipole correction) relaxed up to 6 Å on each side of the interface, and the same atoms of each slab alone, for up to three pairs of endings. The values are those of the pair with the highest work of separation less the cost of its two cuts, which is the potential's less what the bare slabs gain in DFT. Band edges are those of the unstrained bulk crystals in HSE06, plus any spin–orbit shift from r²SCAN in VASP, lined up by the atoms' potentials in each slab's middle, and followed to the interface along any field there.", "check_against_measurements": {"summary": "The barriers were compared with published measurements on 249 pairs, whatever face was measured and with a pair's two barriers related by its measured gap, and were 0.45 eV off for electrons and 0.53 for holes (root mean square), with the largest misses on wide gaps. Their differences between two substrates under one metal beat predicting none, though for electrons only narrowly without the gaps of over 5 eV, but those between two metals on one substrate didn't: they were 0.44 eV off against 0.38, though 70% of those measured at 0.2 eV or more had the right sign. The works were compared with those of 62 pairs, mostly from liquid drops on ceramics or glass and then raised by 28% (the median by which the solid metals' calculated surface energies exceed their liquids' measured surface tensions), and were 0.76 J/m² too high on average, most of all on nitrides, SiC and diamond, and their differences were worse than predicting none (1.04 against 0.54 J/m²). The dipole is unchecked. Where two metals' barriers were calculated to differ by 0.65 eV or more, the measured difference was typically a third of that, so a ranking of metals is the calculation's, and may not hold in real contacts. The 25 electron barriers that were calculated at 0.6 eV or less, with 1.5 eV or more for holes, were 0.5 eV too low on average. About a fifth of the library was added after this comparison: most of its magnets, ordered alloys and semimetals, every crystal of over 24 atoms, and those with Pr, Nd or a noble gas. Eleven electron barriers with those metals, seven of them Cr's, were then 0.77 eV off, or 0.43 without Cr on BN, which was 2.2 eV too low. Three more were stopped unfinished.", "properties": {"electron barrier": {"bar": "missed, with an error in a change of substrate of 0.63 eV, against a bar of 0.40 and 1.31 for predicting no change", "least_change_taken_as_resolved": "0.65 eV"}, "hole barrier": {"bar": "missed, with an error in a change of substrate of 0.80 eV, against a bar of 0.40 and 1.71 for predicting no change", "least_change_taken_as_resolved": "0.8 eV"}}, "failed": {"a barrier's change between two metals on one substrate": "an error of 0.44 eV, against a bar of 0.40 and 0.38 for predicting no change", "work of separation": "an error in a change of 1.04 J/m², against a bar of 0.45 and 0.54 for predicting no change"}}, "known_limit": "Against measurements of liquid metals on crystals with a gap, this method's works of separation did worse than predicting no change. They are those of ideal, clean faces, and can be many times the measured ones, above all on diamond, SiC and nitrides. Our DFT code often warns that a k-mesh, which is shifted off Γ, lacks the crystal's symmetry. For 107 bulk crystals with that warning, the HSE06 gaps were within 0.1 eV of VASP's. Its effect on the slabs is untested.", "warnings": ["Nothing tests how far the two crystals would react in time, or whether this interface could be grown. Other faces, endings or oxygen contents can give very different values."], "caution": "Some of these results are doubtful; see the notes after them.", "substrate": {"formula": "AlP", "space_group": "F-43m", "lattice_lengths_A": [5.464, 5.464, 5.464], "face": "(100)", "cells_in_the_ending": 2, "outer_planes_before_relaxing": "Al, P₂ at 1.4 Å, Al₂ at 2.7 Å", "on_the_relaxed_bare_face": "each element's outermost atom lies at a depth of 0.0 Å for Al and 0.0 Å for P", "hse06_gap_eV": 2.27, "r2scan_rvv10_gap_without_spin_orbit_coupling_eV": 1.86, "spin_orbit_coupling_included": false, "bare_ionisation_energy_eV": 6.1, "bare_electron_affinity_eV": 3.84}, "film": {"formula": "ZrSiS", "space_group": "P4/nmm", "lattice_lengths_A": [3.544, 3.544, 8.116], "face": "(001)", "cells_in_the_ending": 1, "outer_planes_before_relaxing": "S, Zr at 0.9 Å", "on_the_relaxed_bare_face": "each element's outermost atom lies at a depth of 0.0 Å for S, 1.0 Å for Zr and 3.2 Å for Si", "note": "The lattice lengths are the unstrained crystal's, and the bare levels the strained film's.", "bare_work_function_eV": 4.82}, "fit": "5 cells of ZrSiS(001) on 4 of AlP(100), with [2-10] along [01-1], in 59.7 Å² and 116 atoms; the film is strained by −2.5% and −2.5% in the plane and +2.6% along its normal", "values": {"electron_barrier_eV": 1.81, "hole_barrier_eV": 0.46, "work_of_separation_J_per_m2": 0.43, "shortest_distance_across_A": 2.42, "interface_dipole_eV": -0.83}, "standard_errors": {}, "definitions": {"electron_barrier_eV": "The substrate's conduction edge less the Fermi level.", "hole_barrier_eV": "The Fermi level less the substrate's valence edge.", "work_of_separation_J_per_m2": "The energy to part the interface into two relaxed slabs, with the film still strained.", "shortest_distance_across_A": "The shortest distance between an atom of the substrate and one of the film.", "interface_dipole_eV": "How far joining raises the film's levels against the substrate's, from where a common vacuum level puts them."}, "search": ["the learned potential PET-MAD, with D3's dispersion, relaxed 32 placings of 2 pairs of endings, and has a work of separation of 0.47 J/m² for this one", "AlP(100) is made neutral by a partly filled outer plane, and ends, before relaxing and in 2 cells of its face, in Al, P₂ at 1.4 Å, Al₂ at 2.7 Å", "ZrSiS ends, before relaxing and in one cell of its face, in S, Zr at 0.9 Å"], "other_endings": ["in the same DFT with AlP ending in P, Al₂ at 1.4 Å, P₂ at 2.7 Å, which ranks 0.39 J/m² behind: electron barrier 0.97 eV, hole barrier 1.29 eV, dipole −1.26 eV and work of separation 0.34 J/m², with a bare ionisation energy of 7.37 eV for AlP and S–P nearest across (its joined cell's furthest atom, of P, moved 0.56 Å; less sure, for a field in a slab and states deep in a bare slab's gap)"], "bonding": "shortest distance across 2.42 Å (S–Al, the film's atom first); contacts within 1.17 times their covalent radii and 0.7 Å of both atoms' shortest: S–Al 3.3 per nm² at 2.42 Å", "structure": {"cell_A": [[0.0, 7.727, 0.0], [-7.727, 0.0, 0.0], [0.0, 0.0, 48.0]], "symbols": "Al P P Al Al P P Al Al P P Al Al P P Al Al P P Al Al P P Al Al P P Al Al P P Al Al P P Al Al P P Al Al P P Al Al P P Al Al P P Al Al P P Al S Zr Si Si Zr S S Zr Si Si Zr S S Zr Si Si Zr S S Zr Si Si Zr S S Zr Si Si Zr S S Zr Si Si Zr S S Zr Si Si Zr S S Zr Si Si Zr S S Zr Si Si Zr S S Zr Si Si Zr S", "substrate_atoms": 56, "positions_from_the_learned_potential_A": [[-5.79, 1.93, 6.97], [-1.93, 3.62, 6.94], [-5.79, 4.12, 6.94], [-7.73, 0.0, 8.35], [-0.0, 3.86, 8.35], [-0.02, 5.79, 9.74], [-7.71, 1.93, 9.74], [-1.93, 5.8, 11.11], [-1.93, 1.93, 11.09], [-1.93, 3.86, 12.47], [-5.8, 3.86, 12.47], [-3.86, 3.86, 13.83], [0.0, 3.86, 13.83], [0.0, 5.8, 15.2], [0.0, 1.93, 15.2], [-5.8, 1.93, 16.56], [-1.93, 1.93, 16.56], [-1.93, 3.86, 17.93], [-5.8, 3.86, 17.93], [-3.87, 3.84, 19.31], [-0.0, 3.85, 19.31], [-7.72, 5.79, 20.63], [-7.72, 1.93, 20.68], [-1.93, 5.79, 22.0], [-1.93, 1.93, 22.08], [-2.01, 3.9, 23.41], [-5.49, 3.9, 23.44], [-7.61, 4.21, 24.07], [-1.93, 5.8, 6.97], [-5.79, 7.48, 6.94], [-1.93, 0.25, 6.94], [-3.86, 3.86, 8.35], [-3.86, 7.72, 8.35], [-3.88, 1.93, 9.74], [-3.85, 5.79, 9.74], [-5.79, 1.93, 11.11], [-5.8, 5.79, 11.09], [-5.8, 0.0, 12.47], [-1.93, 0.0, 12.47], [0.0, 0.0, 13.83], [-3.86, 0.0, 13.83], [-3.86, 1.93, 15.2], [-3.86, 5.8, 15.2], [-1.93, 5.8, 16.56], [-5.8, 5.8, 16.56], [-5.8, 0.0, 17.93], [-1.93, 0.0, 17.93], [-7.72, 0.01, 19.31], [-3.86, 0.01, 19.31], [-3.87, 1.93, 20.69], [-3.87, 5.79, 20.62], [-5.8, 1.93, 22.11], [-5.79, 5.79, 22.02], [-6.1, 7.69, 23.44], [-1.85, 7.69, 23.41], [-3.98, 7.37, 24.07], [-0.38, 2.7, 41.06], [-7.33, 5.02, 40.06], [-1.15, 4.24, 37.88], [-6.56, 3.47, 37.88], [-0.38, 2.7, 35.7], [-7.33, 5.01, 34.77], [-0.38, 2.7, 32.71], [-7.33, 5.02, 31.78], [-1.15, 4.25, 29.6], [-6.56, 3.48, 29.59], [-0.39, 2.67, 27.46], [-7.38, 5.0, 26.34], [-5.01, 4.25, 41.06], [-4.24, 6.56, 40.06], [-5.79, 5.79, 37.88], [-3.47, 5.02, 37.88], [-5.02, 4.24, 35.7], [-4.24, 6.56, 34.77], [-5.02, 4.25, 32.71], [-4.24, 6.56, 31.78], [-5.79, 5.79, 29.56], [-3.48, 5.02, 29.59], [-5.0, 4.22, 27.39], [-4.2, 6.59, 26.34], [-6.56, 7.34, 41.06], [-5.79, 1.93, 40.06], [-7.33, 1.15, 37.88], [-5.02, 0.38, 37.88], [-6.56, 7.33, 35.7], [-5.79, 1.92, 34.77], [-6.56, 7.34, 32.71], [-5.79, 1.93, 31.78], [-7.33, 1.15, 29.61], [-5.02, 0.38, 29.59], [-6.58, 7.37, 27.39], [-5.79, 1.93, 26.44], [-3.47, 1.16, 41.06], [-2.69, 3.47, 40.06], [-4.24, 2.7, 37.88], [-1.92, 1.93, 37.88], [-3.47, 1.15, 35.7], [-2.7, 3.47, 34.77], [-3.47, 1.16, 32.71], [-2.7, 3.47, 31.78], [-4.25, 2.71, 29.61], [-1.93, 1.93, 29.63], [-3.46, 1.19, 27.46], [-2.7, 3.47, 26.48], [-1.92, 5.79, 41.06], [-1.15, 0.38, 40.06], [-2.7, 7.33, 37.88], [-0.38, 6.56, 37.88], [-1.93, 5.79, 35.7], [-1.15, 0.38, 34.77], [-1.93, 5.79, 32.71], [-1.15, 0.38, 31.78], [-2.7, 7.34, 29.6], [-0.38, 6.56, 29.59], [-1.93, 5.79, 27.44], [-1.15, 0.39, 26.48]], "relaxed_positions_A": [[-5.79, 1.93, 6.97], [-1.93, 3.62, 6.94], [-5.79, 4.12, 6.94], [-7.73, 0.0, 8.35], [-0.0, 3.86, 8.35], [-0.02, 5.79, 9.74], [-7.71, 1.93, 9.74], [-1.93, 5.8, 11.11], [-1.93, 1.93, 11.09], [-1.93, 3.86, 12.47], [-5.8, 3.86, 12.47], [-3.86, 3.86, 13.83], [0.0, 3.86, 13.83], [0.0, 5.8, 15.2], [0.0, 1.93, 15.2], [-5.8, 1.93, 16.56], [-1.93, 1.93, 16.56], [-1.93, 3.86, 17.93], [-5.8, 3.86, 17.93], [-3.87, 3.84, 19.31], [-0.0, 3.85, 19.3], [-7.72, 5.79, 20.63], [-7.72, 1.94, 20.71], [-1.93, 5.8, 21.99], [-1.93, 1.93, 22.09], [-2.01, 3.91, 23.43], [-5.45, 3.92, 23.46], [-7.59, 4.27, 24.05], [-1.93, 5.8, 6.97], [-5.79, 7.48, 6.94], [-1.93, 0.25, 6.94], [-3.86, 3.86, 8.35], [-3.86, 7.72, 8.35], [-3.88, 1.93, 9.74], [-3.85, 5.79, 9.74], [-5.79, 1.93, 11.11], [-5.8, 5.79, 11.09], [-5.8, 0.0, 12.47], [-1.93, 0.0, 12.47], [0.0, 0.0, 13.83], [-3.86, 0.0, 13.83], [-3.86, 1.93, 15.2], [-3.86, 5.8, 15.2], [-1.93, 5.8, 16.56], [-5.8, 5.8, 16.56], [-5.8, 0.0, 17.93], [-1.93, 0.0, 17.93], [-7.72, 0.03, 19.31], [-3.86, 0.02, 19.3], [-3.87, 1.92, 20.71], [-3.87, 5.8, 20.63], [-5.79, 1.93, 22.13], [-5.79, 5.8, 22.01], [-6.13, 7.67, 23.47], [-1.85, 7.68, 23.44], [-3.99, 7.32, 24.05], [-0.38, 2.7, 41.11], [-7.33, 5.02, 40.11], [-1.15, 4.24, 37.93], [-6.56, 3.47, 37.93], [-0.38, 2.7, 35.75], [-7.34, 5.02, 34.82], [-0.38, 2.7, 32.76], [-7.34, 5.02, 31.83], [-1.16, 4.25, 29.63], [-6.56, 3.48, 29.62], [-0.39, 2.67, 27.48], [-7.38, 5.0, 26.35], [-5.02, 4.25, 41.11], [-4.24, 6.57, 40.11], [-5.79, 5.79, 37.93], [-3.47, 5.02, 37.93], [-5.02, 4.24, 35.75], [-4.25, 6.56, 34.82], [-5.02, 4.25, 32.76], [-4.25, 6.57, 31.83], [-5.79, 5.79, 29.6], [-3.48, 5.02, 29.62], [-5.01, 4.22, 27.42], [-4.2, 6.59, 26.35], [-6.56, 7.34, 41.11], [-5.79, 1.93, 40.11], [-7.34, 1.15, 37.93], [-5.02, 0.38, 37.93], [-6.56, 7.33, 35.75], [-5.79, 1.93, 34.82], [-6.56, 7.34, 32.76], [-5.79, 1.93, 31.83], [-7.33, 1.16, 29.64], [-5.02, 0.38, 29.62], [-6.58, 7.36, 27.42], [-5.79, 1.93, 26.45], [-3.47, 1.16, 41.11], [-2.7, 3.48, 40.11], [-4.25, 2.7, 37.93], [-1.93, 1.93, 37.93], [-3.47, 1.15, 35.75], [-2.7, 3.47, 34.82], [-3.47, 1.16, 32.76], [-2.7, 3.48, 31.83], [-4.25, 2.7, 29.64], [-1.93, 1.93, 29.64], [-3.47, 1.19, 27.48], [-2.72, 3.46, 26.48], [-1.92, 5.79, 41.11], [-1.15, 0.39, 40.11], [-2.7, 7.34, 37.93], [-0.38, 6.56, 37.93], [-1.93, 5.79, 35.75], [-1.15, 0.38, 34.82], [-1.93, 5.79, 32.76], [-1.16, 0.38, 31.83], [-2.7, 7.33, 29.63], [-0.38, 6.57, 29.62], [-1.93, 5.79, 27.46], [-1.14, 0.4, 26.48]], "largest_force_eV_per_A": 0.014}, "notes_on_the_results": {"warnings": ["AlP's bare levels, and so the dipole, are those of its partly filled plane, and may be far from a real surface's. So may the line-up, where the crystals hardly bond.", "ZrSiS has few states at its Fermi level, which its faces, strain or doping can therefore move, and it's calculated without spin–orbit coupling.", "Alone, the slab of AlP has rearranged, moving an atom of Al by 1.2 Å. Its bare levels are that slab's, and the work is measured against it."]}, "run_times": ["structure search with the learned potential PET-MAD and D3 (116 atoms): 211 s on 16 vCPUs (AMD EPYC).", "r²SCAN+rVV10 potentials and edges of a bulk crystal in our DFT code (2 atoms): 12 s on 16 vCPUs (AMD EPYC).", "HSE06 band edges of a bulk crystal in our DFT code (2 atoms): 4 s on 16 vCPUs (AMD EPYC).", "r²SCAN+rVV10 relaxation of a slab in our DFT code, 5 runs (56 to 116 atoms): 30 to 125 s each on 16 vCPUs (AMD EPYC, Intel Xeon).", "r²SCAN+rVV10 single point of a slab in our DFT code, 2 runs (116 atoms): 269 to 295 s each on 60 vCPUs (Intel Xeon).", "r²SCAN+rVV10 single point of a slab in our DFT code, 3 runs (56 to 60 atoms): 69 to 279 s each on 16 vCPUs (AMD EPYC, Intel Xeon)."]}